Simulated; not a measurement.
{"material": "P6₃/mmc AuSn(10-10) on I-42d ZnSnAs₂(110)", "family": "metals on semiconductors and insulators", "design": {"substrate": "ZnSnAs2", "film": "AuSn", "fit": 1}, "method": "One abrupt interface between two stoichiometric slabs in vacuum, at 0 K, with the film strained to the substrate. Indices are on the axes of each space group's standard setting. Each crystal was relaxed beforehand in r²SCAN+rVV10 in VASP. The learned potential PET-MAD ranked its faces and endings, and with D3 chose the arrangement, and but for magnetic metals and some other magnets set the film's thinning and inner displacements and each slab's far face, which DFT holds as they are. r²SCAN+rVV10 in our DFT code (PAW, 480 eV, dipole correction) relaxed up to 6 Å on each side of the interface, and the same atoms of each slab alone, for up to three pairs of endings. The values are those of the pair with the highest work of separation less the cost of its two cuts, which is the potential's less what the bare slabs gain in DFT. Band edges are those of the unstrained bulk crystals in HSE06, plus any spin–orbit shift from r²SCAN in VASP, lined up by the atoms' potentials in each slab's middle, and followed to the interface along any field there.", "check_against_measurements": {"summary": "The barriers were compared with published measurements on 249 pairs, whatever face was measured and with a pair's two barriers related by its measured gap, and were 0.45 eV off for electrons and 0.53 for holes (root mean square), with the largest misses on wide gaps. Their differences between two substrates under one metal beat predicting none, though for electrons only narrowly without the gaps of over 5 eV, but those between two metals on one substrate didn't: they were 0.44 eV off against 0.38, though 70% of those measured at 0.2 eV or more had the right sign. The works were compared with those of 62 pairs, mostly from liquid drops on ceramics or glass and then raised by 28% (the median by which the solid metals' calculated surface energies exceed their liquids' measured surface tensions), and were 0.76 J/m² too high on average, most of all on nitrides, SiC and diamond, and their differences were worse than predicting none (1.04 against 0.54 J/m²). The dipole is unchecked. Where two metals' barriers were calculated to differ by 0.65 eV or more, the measured difference was typically a third of that, so a ranking of metals is the calculation's, and may not hold in real contacts. The 25 electron barriers that were calculated at 0.6 eV or less, with 1.5 eV or more for holes, were 0.5 eV too low on average. About a fifth of the library was added after this comparison: most of its magnets, ordered alloys and semimetals, every crystal of over 24 atoms, and those with Pr, Nd or a noble gas. Eleven electron barriers with those metals, seven of them Cr's, were then 0.77 eV off, or 0.43 without Cr on BN, which was 2.2 eV too low. Three more were stopped unfinished.", "properties": {"electron barrier": {"bar": "missed, with an error in a change of substrate of 0.63 eV, against a bar of 0.40 and 1.31 for predicting no change", "least_change_taken_as_resolved": "0.65 eV"}, "hole barrier": {"bar": "missed, with an error in a change of substrate of 0.80 eV, against a bar of 0.40 and 1.71 for predicting no change", "least_change_taken_as_resolved": "0.8 eV"}}, "failed": {"a barrier's change between two metals on one substrate": "an error of 0.44 eV, against a bar of 0.40 and 0.38 for predicting no change", "work of separation": "an error in a change of 1.04 J/m², against a bar of 0.45 and 0.54 for predicting no change"}}, "known_limit": "Against measurements of liquid metals on crystals with a gap, this method's works of separation did worse than predicting no change. They are those of ideal, clean faces, and can be many times the measured ones, above all on diamond, SiC and nitrides. Our DFT code often warns that a k-mesh, which is shifted off Γ, lacks the crystal's symmetry. For 107 bulk crystals with that warning, the HSE06 gaps were within 0.1 eV of VASP's. Its effect on the slabs is untested.", "warnings": ["Nothing tests how far the two crystals would react in time, or whether this interface could be grown. Other faces, endings or oxygen contents can give very different values."], "caution": "Some of these results are doubtful; see the notes after them.", "substrate": {"formula": "ZnSnAs2", "space_group": "I-42d", "lattice_lengths_A": [5.851, 5.851, 11.709], "face": "(110)", "cells_in_the_ending": 1, "outer_planes_before_relaxing": "ZnSnAs₂, ZnSnAs₂ at 2.2 Å", "on_the_relaxed_bare_face": "each element's outermost atom lies at a depth of 0.0 Å for As, 0.7 Å for Sn and 0.8 Å for Zn", "hse06_gap_eV": 0.64, "r2scan_rvv10_gap_without_spin_orbit_coupling_eV": 0.35, "spin_orbit_coupling_included": true, "bare_ionisation_energy_eV": 5.12, "bare_electron_affinity_eV": 4.48}, "film": {"formula": "AuSn", "space_group": "P6_3/mmc", "lattice_lengths_A": [4.334, 4.334, 5.586], "face": "(10-10)", "cells_in_the_ending": 1, "outer_planes_before_relaxing": "Sn, Au₂ at 1.3 Å, Sn at 2.5 Å", "on_the_relaxed_bare_face": "each element's outermost atom lies at a depth of 0.0 Å for Sn and 1.2 Å for Au", "note": "The lattice lengths are the unstrained crystal's, and the bare levels the strained film's.", "bare_work_function_eV": 4.41}, "fit": "2 cells of AuSn(10-10) on 1 of ZnSnAs₂(110), with [1-213] along [1-11], in 48.4 Å² and 76 atoms; the film is strained by +4.8% and −4.5% in the plane and +0.5% along its normal", "values": {"electron_barrier_eV": 0.25, "hole_barrier_eV": 0.39, "work_of_separation_J_per_m2": 1.26, "shortest_distance_across_A": 2.59, "interface_dipole_eV": -0.31}, "standard_errors": {"electron_barrier_eV": 0.2, "hole_barrier_eV": 0.2, "interface_dipole_eV": 0.2}, "definitions": {"electron_barrier_eV": "The substrate's conduction edge less the Fermi level.", "hole_barrier_eV": "The Fermi level less the substrate's valence edge.", "work_of_separation_J_per_m2": "The energy to part the interface into two relaxed slabs, with the film still strained.", "shortest_distance_across_A": "The shortest distance between an atom of the substrate and one of the film.", "interface_dipole_eV": "How far joining raises the film's levels against the substrate's, from where a common vacuum level puts them.", "standard_errors": "Rough allowances for tied endings, a field in a slab, charge in r²SCAN's bands or a semimetal's gap on the k-mesh. They aren't statistical, and leave out the method's own error."}, "search": ["the learned potential PET-MAD, with D3's dispersion, relaxed 32 placings, and has a work of separation of 1.34 J/m² for this one", "ZnSnAs₂ ends, before relaxing and in one cell of its face, in ZnSnAs₂, ZnSnAs₂ at 2.2 Å", "AuSn ends, before relaxing and in one cell of its face, in Sn, Au₂ at 1.3 Å, Sn at 2.5 Å"], "other_endings": [], "bonding": "shortest distance across 2.59 Å (Au–Zn, the film's atom first); contacts within 1.17 times their covalent radii and 0.7 Å of both atoms' shortest: Au–Zn 2.1 per nm² at 2.59 Å, Sn–As 4.1 per nm² at 2.63–2.66 Å, Au–Sn 2.1 per nm² at 2.72 Å", "structure": {"cell_A": [[7.169, 0.0, 0.0], [-2.394, 6.757, 0.0], [0.0, 0.0, 50.4]], "symbols": "As Zn Sn As As Zn Sn As As Zn Sn As As Zn Sn As As Zn Sn As As Zn Sn As As Zn Sn As As Zn Sn As As Zn Sn As As Zn Sn As As Zn Sn As Sn Au Au Sn Sn Au Au Sn Sn Au Au Sn Sn Au Au Sn Sn Au Au Sn Sn Au Au Sn Sn Au Au Sn Sn Au Au Sn", "substrate_atoms": 44, "positions_from_the_learned_potential_A": [[4.86, 4.08, 7.11], [2.67, 3.09, 7.77], [-2.02, 6.59, 7.74], [2.6, 0.79, 7.05], [1.25, 4.32, 9.29], [3.51, 0.04, 9.24], [-1.18, 3.35, 9.36], [5.87, 0.74, 9.5], [2.34, 0.76, 11.32], [-2.39, 6.75, 11.46], [2.39, 3.39, 11.45], [4.85, 4.29, 11.55], [6.03, 0.92, 13.41], [-1.2, 3.38, 13.51], [3.58, 0.0, 13.51], [1.14, 4.14, 13.61], [4.72, 4.14, 15.48], [2.39, 3.38, 15.58], [-0.0, 0.0, 15.58], [2.45, 0.92, 15.68], [1.25, 4.3, 17.55], [1.19, 6.76, 17.65], [-1.2, 3.38, 17.65], [5.92, 0.77, 17.74], [2.33, 0.77, 19.62], [-0.0, 0.0, 19.71], [2.39, 3.38, 19.71], [4.83, 4.3, 19.81], [6.03, 0.92, 21.69], [5.97, 3.38, 21.78], [3.58, 0.0, 21.78], [1.14, 4.14, 21.88], [4.7, 4.15, 23.71], [2.37, 3.39, 23.87], [0.0, 0.0, 23.86], [2.44, 0.94, 23.93], [1.27, 4.3, 25.86], [1.19, 6.75, 25.86], [-1.17, 3.37, 25.82], [5.91, 0.77, 26.05], [2.36, 0.8, 27.79], [0.05, 0.07, 28.04], [2.26, 3.41, 28.17], [4.75, 4.34, 27.9], [2.71, 3.17, 43.35], [0.31, 2.33, 42.12], [2.73, 0.63, 42.12], [0.32, 4.86, 40.94], [1.51, 1.48, 39.7], [1.51, 4.01, 38.46], [3.9, 2.32, 38.46], [1.51, 6.54, 37.15], [2.71, 3.16, 35.99], [0.28, 2.33, 34.75], [2.65, 0.65, 34.66], [0.38, 4.81, 33.46], [1.23, 1.61, 32.21], [1.34, 4.14, 30.62], [3.66, 2.48, 31.36], [3.67, 0.1, 29.96], [-2.07, 6.55, 43.35], [2.7, 5.71, 42.12], [5.12, 4.0, 42.12], [5.1, 1.48, 40.94], [3.9, 4.85, 39.7], [6.3, 0.63, 38.46], [-0.88, 5.7, 38.46], [-0.88, 3.16, 37.15], [-2.08, 6.54, 35.99], [2.68, 5.73, 34.76], [5.06, 4.05, 34.66], [5.09, 1.47, 33.45], [3.66, 5.06, 32.21], [6.33, 0.57, 30.44], [-0.99, 5.76, 31.3], [5.95, 3.24, 30.01]], "relaxed_positions_A": [[4.86, 4.08, 7.11], [2.67, 3.09, 7.77], [-2.02, 6.59, 7.74], [2.6, 0.79, 7.05], [1.25, 4.32, 9.29], [3.51, 0.04, 9.24], [-1.18, 3.35, 9.36], [5.87, 0.74, 9.5], [2.34, 0.76, 11.32], [-2.39, 6.75, 11.46], [2.39, 3.39, 11.45], [4.85, 4.29, 11.55], [6.03, 0.92, 13.41], [-1.2, 3.38, 13.51], [3.58, 0.0, 13.51], [1.14, 4.14, 13.61], [4.72, 4.14, 15.48], [2.39, 3.38, 15.58], [0.0, 0.0, 15.58], [2.45, 0.92, 15.68], [1.25, 4.3, 17.55], [1.19, 6.76, 17.65], [-1.2, 3.38, 17.65], [5.92, 0.77, 17.74], [2.33, 0.77, 19.62], [0.0, 0.0, 19.71], [2.39, 3.38, 19.71], [4.83, 4.3, 19.81], [6.03, 0.92, 21.69], [5.97, 3.38, 21.78], [3.58, 0.0, 21.78], [1.14, 4.14, 21.88], [4.69, 4.15, 23.71], [2.37, 3.39, 23.87], [-0.0, 0.0, 23.87], [2.44, 0.94, 23.93], [1.25, 4.3, 25.86], [1.19, 6.75, 25.86], [-1.18, 3.37, 25.83], [5.91, 0.76, 26.05], [2.37, 0.82, 27.81], [0.06, 0.07, 28.04], [2.24, 3.42, 28.17], [4.74, 4.34, 27.92], [2.72, 3.16, 43.37], [0.32, 2.33, 42.15], [2.74, 0.62, 42.15], [0.33, 4.85, 40.97], [1.52, 1.47, 39.73], [1.52, 4.0, 38.49], [3.91, 2.31, 38.49], [1.52, 6.54, 37.18], [2.72, 3.16, 36.02], [0.28, 2.33, 34.78], [2.66, 0.66, 34.62], [0.37, 4.82, 33.48], [1.23, 1.61, 32.23], [1.34, 4.14, 30.63], [3.65, 2.49, 31.37], [3.7, 0.1, 29.96], [-2.06, 6.54, 43.37], [2.71, 5.7, 42.15], [5.13, 4.0, 42.15], [5.11, 1.47, 40.97], [3.91, 4.85, 39.73], [6.31, 0.62, 38.49], [-0.87, 5.69, 38.49], [-0.87, 3.16, 37.18], [-2.07, 6.54, 36.02], [2.68, 5.73, 34.78], [5.06, 4.04, 34.63], [5.12, 1.46, 33.43], [3.67, 5.06, 32.24], [6.36, 0.53, 30.43], [-0.98, 5.75, 31.31], [5.95, 3.2, 29.99]], "largest_force_eV_per_A": 0.02}, "notes_on_the_results": {"warnings": ["The Fermi level has reached r²SCAN's own conduction band, whose carriers hold it back, so the barriers are less sure. The edges are read just behind the relaxed atoms."]}, "run_times": ["structure search with the learned potential PET-MAD and D3 (76 atoms): 183 s on 16 vCPUs (AMD EPYC).", "r²SCAN+rVV10 potentials and edges of a bulk crystal in our DFT code (8 atoms): 6 s on 16 vCPUs (AMD EPYC).", "HSE06 band edges of a bulk crystal in our DFT code (8 atoms): 9 s on 16 vCPUs (AMD EPYC).", "r²SCAN+rVV10 relaxation of a slab in our DFT code, 3 runs (32 to 76 atoms): 35 to 799 s each on 16 vCPUs (AMD EPYC, Intel Xeon).", "r²SCAN+rVV10 single point of a slab in our DFT code, 3 runs (32 to 76 atoms): 39 to 488 s each on 16 vCPUs (AMD EPYC)."]}